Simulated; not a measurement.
{"material": "Pm-3m RbCaF₃(110) on F-43m BeTe(110)", "family": "junctions of semiconductors and insulators", "design": {"substrate": "BeTe", "film": "RbCaF3", "fit": 1}, "method": "One abrupt interface between two stoichiometric slabs in vacuum, at 0 K, with the film strained to the substrate. Indices are on the axes of each space group's standard setting. Each crystal was relaxed beforehand in r²SCAN+rVV10 in VASP. The learned potential PET-MAD ranked its faces and endings, and with D3 chose the arrangement, and but for magnetic metals and some other magnets set the film's thinning and inner displacements and each slab's far face, which DFT holds as they are. r²SCAN+rVV10 in our DFT code (PAW, 480 eV, dipole correction) relaxed up to 6 Å on each side of the interface, and the same atoms of each slab alone, for up to three pairs of endings. The values are those of the pair with the highest work of separation less the cost of its two cuts, which is the potential's less what the bare slabs gain in DFT. Band edges are those of the unstrained bulk crystals in HSE06, plus any spin–orbit shift from r²SCAN in VASP, lined up by the atoms' potentials in each slab's middle, and followed to the interface along any field there.", "check_against_measurements": {"summary": "The valence offsets were compared with published measurements on 103 pairs, whatever face was measured, and the conduction offsets on 40, many of them derived from measured gaps. They were 0.91 and 0.93 eV off (root mean square). Half of the valence offsets were within 0.38 eV, but 19 missed by over 1 eV, and the worst by 3.9 eV. Sorted afterwards, those with a face that is said to be made neutral by a partly filled plane, or with a warning of a field, did no better than predicting no change, and those with a gap of over 6 eV were about 1.2 eV off. The work and the dipole are unchecked. About a fifth of the library was added after this comparison: most of its magnets, ordered alloys and semimetals, every crystal of over 24 atoms, and those with Pr, Nd or a noble gas.", "properties": {"valence offset": {"bar": "missed, with a mean error in a change of 0.92 eV, against a bar of 0.35 and 1.76 for predicting no change", "least_change_taken_as_resolved": "0.95 eV"}, "conduction offset": {"bar": "missed, with a mean error in a change of 0.70 eV, against a bar of 0.35 and 1.42 for predicting no change", "least_change_taken_as_resolved": "0.95 eV"}}}, "known_limit": "Our DFT code often warns that a k-mesh, which is shifted off Γ, lacks the crystal's symmetry. For 107 bulk crystals with that warning, the HSE06 gaps were within 0.1 eV of VASP's. Its effect on the slabs is untested.", "warnings": ["Nothing tests how far the two crystals would react in time, or whether this interface could be grown. Other faces, endings or oxygen contents can give very different values."], "caution": "Some of these results are doubtful; see the notes after them.", "substrate": {"formula": "BeTe", "space_group": "F-43m", "lattice_lengths_A": [5.645, 5.645, 5.645], "face": "(110)", "cells_in_the_ending": 1, "outer_planes_before_relaxing": "BeTe, BeTe at 2.0 Å", "on_the_relaxed_bare_face": "each element's outermost atom lies at a depth of 0.0 Å for Te and 0.6 Å for Be", "hse06_gap_eV": 2.38, "r2scan_rvv10_gap_without_spin_orbit_coupling_eV": 2.3, "spin_orbit_coupling_included": true, "bare_ionisation_energy_eV": 5.42, "bare_electron_affinity_eV": 3.03}, "film": {"formula": "RbCaF3", "space_group": "Pm-3m", "lattice_lengths_A": [4.438, 4.438, 4.438], "face": "(110)", "cells_in_the_ending": 1, "outer_planes_before_relaxing": "F, RbCaF at 1.6 Å (the cut goes through a plane of F₂, and leaves it partly filled, with F)", "on_the_relaxed_bare_face": "each element's outermost atom lies at a depth of 0.0 Å for F, 1.0 Å for Rb and 1.1 Å for Ca", "note": "The lattice lengths are the unstrained crystal's, and the bare levels the strained film's.", "hse06_gap_eV": 8.72, "r2scan_rvv10_gap_without_spin_orbit_coupling_eV": 7.38, "spin_orbit_coupling_included": true, "bare_ionisation_energy_eV": 9.36, "bare_electron_affinity_eV": 0.64}, "fit": "3 cells of RbCaF₃(110) on 4 of BeTe(110), with [1-11] along [1-10], in 90.1 Å² and 170 atoms; the film is strained by +3.9% and +3.9% in the plane and −2.9% along its normal", "values": {"valence_offset_eV": -5.89, "conduction_offset_eV": 0.44, "work_of_separation_J_per_m2": 1.09, "shortest_distance_across_A": 1.51, "interface_dipole_eV": -1.95, "alignment": "straddling (type I), with the lower conduction edge in BeTe and the higher valence edge in BeTe"}, "standard_errors": {}, "definitions": {"valence_offset_eV": "The film's valence edge less the substrate's.", "conduction_offset_eV": "The film's conduction edge less the substrate's.", "work_of_separation_J_per_m2": "The energy to part the interface into two relaxed slabs, with the film still strained.", "shortest_distance_across_A": "The shortest distance between an atom of the substrate and one of the film.", "interface_dipole_eV": "How far joining raises the film's levels against the substrate's, from where a common vacuum level puts them."}, "search": ["the learned potential PET-MAD, with D3's dispersion, relaxed 32 placings, and has a work of separation of 1.24 J/m² for this one", "BeTe ends, before relaxing and in one cell of its face, in BeTe, BeTe at 2.0 Å", "RbCaF₃ ends, before relaxing and in one cell of its face, in F, RbCaF at 1.6 Å (the cut goes through a plane of F₂, and leaves it partly filled, with F)"], "other_endings": [], "bonding": "shortest distance across 1.51 Å (F–Be, the film's atom first); contacts within 1.17 times their covalent radii and 0.7 Å of both atoms' shortest: F–Be 3.3 per nm² at 1.51–1.52 Å, Ca–Te 3.3 per nm² at 3.15–3.57 Å, Rb–Te 4.4 per nm² at 3.47–3.84 Å", "structure": {"cell_A": [[7.983, 0.0, 0.0], [0.0, 11.29, 0.0], [0.0, 0.0, 50.4]], "symbols": "Be Te Be Te Be Te Be Te Be Te Be Te Be Te Be Te Be Te Be Te Be Te Be Te Be Te Be Te Be Te Be Te Be Te Be Te Be Te Be Te Be Te Be Te Be Te Be Te Be Te Be Te Be Te Be Te Be Te Be Te Be Te Be Te Be Te Be Te Be Te Be Te Be Te Be Te Be Te Be Te F Rb Ca F F F Rb Ca F F F Rb Ca F F F Rb Ca F F F Rb Ca F F F Rb Ca F F F Rb Ca F F F Rb Ca F F F Rb Ca F F F Rb Ca F F F Rb Ca F F F Rb Ca F F F Rb Ca F F F Rb Ca F F F Rb Ca F F F Rb Ca F F F Rb Ca F F F Rb Ca F F", "substrate_atoms": 80, "positions_from_the_learned_potential_A": [[2.0, 2.41, 7.3], [0.01, 1.3, 6.66], [0.0, 0.01, 8.74], [2.0, 4.24, 8.82], [2.0, 2.81, 10.81], [0.0, 1.4, 10.78], [0.0, 0.0, 12.78], [2.0, 4.23, 12.78], [2.0, 2.82, 14.78], [0.0, 1.41, 14.78], [0.0, 0.0, 16.77], [2.0, 4.23, 16.77], [2.0, 2.82, 18.77], [0.0, 1.41, 18.77], [7.97, 0.01, 20.77], [2.0, 4.23, 20.74], [1.97, 2.83, 22.75], [7.96, 1.44, 22.74], [0.06, 0.02, 24.7], [2.05, 4.08, 24.79], [2.0, 8.06, 7.3], [0.01, 6.95, 6.66], [0.0, 5.66, 8.74], [2.0, 9.88, 8.82], [2.0, 8.46, 10.81], [0.0, 7.04, 10.78], [0.0, 5.64, 12.78], [2.0, 9.88, 12.78], [2.0, 8.47, 14.78], [0.0, 7.06, 14.78], [0.0, 5.64, 16.77], [2.0, 9.88, 16.77], [2.0, 8.47, 18.77], [0.0, 7.06, 18.77], [7.98, 5.63, 20.76], [1.99, 9.89, 20.74], [1.99, 8.42, 22.69], [0.01, 6.99, 22.76], [0.06, 5.56, 24.81], [1.97, 9.73, 24.73], [5.99, 2.41, 7.3], [4.0, 1.3, 6.66], [3.99, 0.01, 8.74], [5.99, 4.24, 8.82], [5.99, 2.81, 10.81], [3.99, 1.4, 10.78], [3.99, 0.0, 12.78], [5.99, 4.23, 12.78], [5.99, 2.82, 14.78], [3.99, 1.41, 14.78], [3.99, 0.0, 16.77], [5.99, 4.23, 16.77], [5.99, 2.82, 18.77], [3.99, 1.41, 18.77], [4.0, 11.28, 20.74], [5.98, 4.22, 20.77], [5.98, 2.87, 22.84], [3.99, 1.43, 22.72], [3.95, 10.86, 24.17], [5.92, 4.26, 24.87], [5.99, 8.06, 7.3], [4.0, 6.95, 6.66], [3.99, 5.66, 8.74], [5.99, 9.88, 8.82], [5.99, 8.46, 10.81], [3.99, 7.04, 10.78], [3.99, 5.64, 12.78], [5.99, 9.88, 12.78], [5.99, 8.47, 14.78], [3.99, 7.06, 14.78], [3.99, 5.64, 16.77], [5.99, 9.88, 16.77], [5.99, 8.47, 18.77], [3.99, 7.06, 18.77], [4.0, 5.63, 20.75], [5.99, 9.86, 20.77], [6.01, 8.4, 22.76], [3.99, 7.04, 22.7], [3.86, 5.74, 24.79], [5.98, 9.81, 24.8], [5.97, 10.04, 43.74], [5.6, 1.31, 42.7], [4.45, 8.96, 42.67], [2.91, 10.7, 42.68], [0.2, 0.32, 41.49], [5.47, 9.69, 40.92], [3.02, 10.77, 39.63], [7.03, 10.79, 39.72], [5.74, 1.41, 39.7], [5.71, 9.86, 38.17], [0.39, 0.45, 38.17], [5.71, 1.4, 36.64], [4.38, 8.92, 36.64], [3.05, 10.8, 36.64], [0.39, 0.45, 35.12], [5.71, 9.86, 35.12], [3.05, 10.8, 33.6], [7.04, 10.8, 33.6], [5.71, 1.4, 33.6], [5.71, 9.86, 32.07], [0.39, 0.45, 32.07], [5.76, 1.44, 30.67], [4.39, 8.9, 30.58], [3.04, 10.79, 30.61], [0.35, 0.51, 29.05], [5.62, 9.82, 28.95], [3.14, 10.82, 27.83], [7.05, 10.8, 27.61], [5.55, 1.32, 27.73], [0.12, 0.78, 26.0], [0.65, 6.27, 43.74], [0.28, 8.83, 42.7], [7.11, 5.2, 42.67], [5.57, 6.94, 42.68], [2.86, 7.84, 41.49], [0.15, 5.93, 40.92], [5.68, 7.01, 39.63], [1.7, 7.03, 39.72], [0.42, 8.94, 39.7], [0.39, 6.1, 38.17], [3.05, 7.98, 38.17], [0.39, 8.92, 36.64], [7.04, 5.16, 36.64], [5.71, 7.04, 36.64], [3.05, 7.98, 35.12], [0.39, 6.1, 35.12], [5.71, 7.04, 33.6], [1.72, 7.04, 33.6], [0.39, 8.92, 33.6], [0.39, 6.1, 32.07], [3.05, 7.98, 32.07], [0.43, 8.88, 30.65], [7.05, 5.16, 30.55], [5.7, 7.02, 30.56], [3.13, 8.08, 28.89], [0.38, 6.11, 28.97], [5.88, 7.11, 27.63], [1.81, 7.02, 27.47], [0.38, 8.94, 27.84], [3.69, 6.69, 25.92], [3.31, 2.51, 43.74], [2.94, 5.07, 42.7], [1.79, 1.44, 42.67], [0.25, 3.17, 42.68], [5.52, 4.08, 41.49], [2.81, 2.17, 40.92], [0.36, 3.24, 39.63], [4.37, 3.26, 39.72], [3.08, 5.17, 39.7], [3.05, 2.34, 38.17], [5.71, 4.22, 38.17], [3.05, 5.16, 36.64], [1.72, 1.4, 36.64], [0.39, 3.28, 36.64], [5.71, 4.22, 35.12], [3.05, 2.34, 35.12], [0.39, 3.28, 33.6], [4.38, 3.28, 33.6], [3.05, 5.16, 33.6], [3.05, 2.34, 32.07], [5.71, 4.22, 32.07], [3.04, 5.22, 30.69], [1.72, 1.4, 30.59], [0.36, 3.26, 30.59], [5.76, 4.19, 28.92], [2.91, 2.19, 28.83], [0.25, 3.17, 27.72], [4.3, 3.3, 27.52], [2.97, 5.07, 27.98], [0.14, 6.43, 26.02]], "relaxed_positions_A": [[2.0, 2.41, 7.3], [0.01, 1.3, 6.66], [0.0, 0.01, 8.74], [2.0, 4.24, 8.82], [2.0, 2.81, 10.81], [0.0, 1.4, 10.78], [0.0, 0.0, 12.78], [2.0, 4.23, 12.78], [2.0, 2.82, 14.78], [0.0, 1.41, 14.78], [0.0, 0.0, 16.77], [2.0, 4.23, 16.77], [2.0, 2.82, 18.77], [0.0, 1.41, 18.77], [7.97, 0.01, 20.76], [2.0, 4.23, 20.76], [1.98, 2.83, 22.76], [7.97, 1.44, 22.75], [0.09, 0.03, 24.72], [2.05, 4.08, 24.82], [2.0, 8.06, 7.3], [0.01, 6.95, 6.66], [0.0, 5.66, 8.74], [2.0, 9.88, 8.82], [2.0, 8.46, 10.81], [0.0, 7.04, 10.78], [0.0, 5.64, 12.78], [2.0, 9.88, 12.78], [2.0, 8.47, 14.78], [0.0, 7.06, 14.78], [0.0, 5.64, 16.77], [2.0, 9.88, 16.77], [2.0, 8.47, 18.77], [0.0, 7.06, 18.77], [7.98, 5.63, 20.76], [1.98, 9.89, 20.75], [1.99, 8.43, 22.7], [0.01, 7.0, 22.77], [0.06, 5.58, 24.82], [1.98, 9.72, 24.76], [5.99, 2.41, 7.3], [4.0, 1.3, 6.66], [3.99, 0.01, 8.74], [5.99, 4.24, 8.82], [5.99, 2.81, 10.81], [3.99, 1.4, 10.78], [3.99, 0.0, 12.78], [5.99, 4.23, 12.78], [5.99, 2.82, 14.78], [3.99, 1.41, 14.78], [3.99, 0.0, 16.77], [5.99, 4.23, 16.77], [5.99, 2.82, 18.77], [3.99, 1.41, 18.77], [4.0, 11.27, 20.73], [5.98, 4.22, 20.78], [5.99, 2.87, 22.84], [3.99, 1.43, 22.73], [3.96, 10.86, 24.18], [5.94, 4.25, 24.9], [5.99, 8.06, 7.3], [4.0, 6.95, 6.66], [3.99, 5.66, 8.74], [5.99, 9.88, 8.82], [5.99, 8.46, 10.81], [3.99, 7.04, 10.78], [3.99, 5.64, 12.78], [5.99, 9.88, 12.78], [5.99, 8.47, 14.78], [3.99, 7.06, 14.78], [3.99, 5.64, 16.77], [5.99, 9.88, 16.77], [5.99, 8.47, 18.77], [3.99, 7.06, 18.77], [4.0, 5.63, 20.75], [6.0, 9.87, 20.78], [6.01, 8.41, 22.75], [3.99, 7.04, 22.72], [3.87, 5.75, 24.8], [5.98, 9.81, 24.82], [5.97, 10.05, 43.75], [5.6, 1.32, 42.71], [4.45, 8.98, 42.67], [2.91, 10.72, 42.68], [0.2, 0.33, 41.49], [5.47, 9.71, 40.92], [3.02, 10.78, 39.63], [7.02, 10.81, 39.72], [5.74, 1.43, 39.7], [5.71, 9.88, 38.17], [0.39, 0.47, 38.17], [5.71, 1.41, 36.65], [4.38, 8.94, 36.65], [3.05, 10.82, 36.65], [0.39, 0.47, 35.12], [5.71, 9.88, 35.12], [3.05, 10.82, 33.6], [7.04, 10.82, 33.6], [5.71, 1.41, 33.6], [5.71, 9.88, 32.08], [0.39, 0.47, 32.08], [5.75, 1.44, 30.61], [4.39, 8.92, 30.57], [3.04, 10.82, 30.65], [0.32, 0.53, 29.1], [5.63, 9.86, 28.98], [3.13, 10.85, 27.84], [7.04, 10.83, 27.61], [5.54, 1.35, 27.78], [0.14, 0.78, 26.05], [0.65, 6.29, 43.75], [0.28, 8.85, 42.71], [7.11, 5.22, 42.67], [5.57, 6.95, 42.68], [2.86, 7.86, 41.49], [0.14, 5.95, 40.92], [5.68, 7.02, 39.63], [1.7, 7.04, 39.72], [0.41, 8.95, 39.7], [0.39, 6.12, 38.17], [3.05, 8.0, 38.17], [0.39, 8.94, 36.65], [7.04, 5.18, 36.65], [5.71, 7.06, 36.65], [3.05, 8.0, 35.12], [0.39, 6.12, 35.12], [5.71, 7.06, 33.6], [1.72, 7.06, 33.6], [0.39, 8.94, 33.6], [0.39, 6.12, 32.08], [3.05, 8.0, 32.08], [0.42, 8.88, 30.6], [7.04, 5.18, 30.53], [5.7, 7.05, 30.61], [3.12, 8.09, 28.92], [0.4, 6.17, 29.02], [5.9, 7.14, 27.59], [1.83, 7.03, 27.44], [0.38, 8.97, 27.87], [3.69, 6.69, 25.97], [3.31, 2.53, 43.75], [2.94, 5.09, 42.71], [1.79, 1.45, 42.67], [0.25, 3.19, 42.68], [5.52, 4.1, 41.49], [2.81, 2.18, 40.92], [0.35, 3.26, 39.63], [4.36, 3.28, 39.72], [3.07, 5.19, 39.7], [3.05, 2.35, 38.17], [5.71, 4.23, 38.17], [3.05, 5.18, 36.65], [1.72, 1.41, 36.65], [0.39, 3.29, 36.65], [5.71, 4.23, 35.12], [3.05, 2.35, 35.12], [0.39, 3.29, 33.6], [4.38, 3.29, 33.6], [3.05, 5.18, 33.6], [3.05, 2.35, 32.08], [5.71, 4.23, 32.08], [3.01, 5.24, 30.67], [1.71, 1.42, 30.58], [0.37, 3.29, 30.64], [5.75, 4.19, 28.96], [2.91, 2.21, 28.85], [0.22, 3.16, 27.7], [4.28, 3.33, 27.51], [2.96, 5.08, 28.03], [0.14, 6.45, 26.06]], "largest_force_eV_per_A": 0.028}, "notes_on_the_results": {"warnings": ["In the slab of RbCaF₃, the elements' potentials have shifted from the bulk's by amounts that differ by 0.33 eV, and their mean places its edges.", "RbCaF₃'s bare levels, and so the dipole, are those of its partly filled plane, and may be far from a real surface's. So may the line-up, where the crystals hardly bond.", "The joined cell has rearranged, moving an atom of F in RbCaF₃ by 3.3 Å, and another search could end elsewhere."]}, "run_times": ["structure search with the learned potential PET-MAD and D3 (170 atoms): 508 s on 16 vCPUs (AMD EPYC).", "r²SCAN+rVV10 potentials and edges of a bulk crystal in our DFT code, 2 runs (2 to 5 atoms): 3 to 4 s each on 16 vCPUs (AMD EPYC).", "HSE06 band edges of a bulk crystal in our DFT code, 2 runs (2 to 5 atoms): 6 to 7 s each on 16 vCPUs (Intel Xeon).", "r²SCAN+rVV10 relaxation of a slab in our DFT code, 3 runs (80 to 170 atoms): 70 to 401 s each on 16 vCPUs (Intel Xeon).", "r²SCAN+rVV10 single point of a slab in our DFT code, 3 runs (80 to 170 atoms): 57 to 308 s each on 16 vCPUs (Intel Xeon)."]}